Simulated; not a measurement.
{"series": "Selective deposition: AlEt₃ [triethylaluminium] on a layer of SiMe₃(NMe₂) [(dimethylamino)trimethylsilane] on each surface", "what_changes": "the surface", "about": "These values are gathered from the members' own records, and the series may have further members that aren't given here. A pair of members is compared in the methods that have both. The methods disagree on it if two put it in opposite orders, each by more than any stated margin, and it's otherwise too close to tell if one is within that margin. Signs are counted likewise. A percentage is null where the mean size is within the margin. Agreement between methods doesn't show that they're right.", "quantities": [{"quantity": "the whole precursor's adsorption energy on the full layer, in eV", "methods_and_checks": ["Plane-wave PAW DFT on slabs in the DFT code. Learned potentials proposed the structures, r²SCAN+rVV10 converged them, and any other method is a single point on those. Energies have no zero-point terms. Each member has the fastest of its searched reactions, by transition-state theory at 250 °C and 10 Pa, so the sort can change along the series. A product can fall back until its by-product leaves, or until a further step uses it up, which is assumed to take a second. An H atom that splits off an arriving molecule on a metal is assumed not to return. The layer is one packing in a small periodic cell, on an ideal slab, and a missing molecule repeats in every cell. A real layer has a range of gaps, and boundaries and dirt, and can spread aside to make room. A co-reactant can also change it, as by hydrolysing a silane's remaining ligands. So these numbers don't say whether a real film grows. No barrier in a layer has been checked against a measurement. Forty cases on layers were searched again, from another seed and with twice the effort. In r²SCAN+rVV10, 76 bound states moved by 0.06 eV on average (5% of the binding), and three were lower by 0.2 to 0.9 eV. 126 reactions' tops moved by 0.15 eV (13% of their mean distance from the gas's level): 12 were lower by 0.2 to 1.3 eV, and 14 higher by 0.2 to 1.0. So the fastest rate at 250 °C moved over a hundredfold on 17 of 75 faces. Both searches share their potentials and their rules for sites, and can miss the same path. These are calculated steps on ideal slabs, and no forecast of whether or where a film grows, even where the methods agree. A rule that we built on such steps called 22 of 50 published cases of selective deposition rightly (44%), where always saying “no selectivity” gets 25."], "members": [{"member": "amorphous SiO₂ with 4.1 OH per nm²", "r²SCAN+rVV10": -0.7, "rev-vdW-DF2": -0.59, "optB88-vdW": -0.87, "HSE06-D3(BJ)": -0.75, "ωB97M-V": -0.79}, {"member": "bare Ru(0001)", "r²SCAN+rVV10": -0.87, "rev-vdW-DF2": -0.71, "optB88-vdW": -0.98}]}, {"quantity": "the energy of the fastest reaction's top on the full layer, from the reactants, in eV", "methods_and_checks": ["Plane-wave PAW DFT on slabs in the DFT code. Learned potentials proposed the structures, r²SCAN+rVV10 converged them, and any other method is a single point on those. Energies have no zero-point terms. Each member has the fastest of its searched reactions, by transition-state theory at 250 °C and 10 Pa, so the sort can change along the series. A product can fall back until its by-product leaves, or until a further step uses it up, which is assumed to take a second. An H atom that splits off an arriving molecule on a metal is assumed not to return. The layer is one packing in a small periodic cell, on an ideal slab, and a missing molecule repeats in every cell. A real layer has a range of gaps, and boundaries and dirt, and can spread aside to make room. A co-reactant can also change it, as by hydrolysing a silane's remaining ligands. So these numbers don't say whether a real film grows. No barrier in a layer has been checked against a measurement. Forty cases on layers were searched again, from another seed and with twice the effort. In r²SCAN+rVV10, 76 bound states moved by 0.06 eV on average (5% of the binding), and three were lower by 0.2 to 0.9 eV. 126 reactions' tops moved by 0.15 eV (13% of their mean distance from the gas's level): 12 were lower by 0.2 to 1.3 eV, and 14 higher by 0.2 to 1.0. So the fastest rate at 250 °C moved over a hundredfold on 17 of 75 faces. Both searches share their potentials and their rules for sites, and can miss the same path. These are calculated steps on ideal slabs, and no forecast of whether or where a film grows, even where the methods agree. A rule that we built on such steps called 22 of 50 published cases of selective deposition rightly (44%), where always saying “no selectivity” gets 25."], "members": [{"member": "amorphous SiO₂ with 4.1 OH per nm²", "note": "O–H* + AlEt₃ → O–AlEt₂* + C₂H₆.", "r²SCAN+rVV10": 0.93, "rev-vdW-DF2": 1.16, "optB88-vdW": 0.84, "HSE06-D3(BJ)": 1.03, "ωB97M-V": 0.87}, {"member": "bare Ru(0001)", "note": "AlEt₃ → AlEt₂* + Et*. Its top is a constrained structure, and no saddle. Somewhere on its path inhibitors have moved across the face, with no barrier calculated for that.", "r²SCAN+rVV10": -0.1, "rev-vdW-DF2": 0.16, "optB88-vdW": -0.17}]}, {"quantity": "the whole precursor's adsorption energy on the layer with one molecule missing, in eV", "methods_and_checks": ["Plane-wave PAW DFT on slabs in the DFT code. Learned potentials proposed the structures, r²SCAN+rVV10 converged them, and any other method is a single point on those. Energies have no zero-point terms. Each member has the fastest of its searched reactions, by transition-state theory at 250 °C and 10 Pa, so the sort can change along the series. A product can fall back until its by-product leaves, or until a further step uses it up, which is assumed to take a second. An H atom that splits off an arriving molecule on a metal is assumed not to return. The layer is one packing in a small periodic cell, on an ideal slab, and a missing molecule repeats in every cell. A real layer has a range of gaps, and boundaries and dirt, and can spread aside to make room. A co-reactant can also change it, as by hydrolysing a silane's remaining ligands. So these numbers don't say whether a real film grows. No barrier in a layer has been checked against a measurement. Forty cases on layers were searched again, from another seed and with twice the effort. In r²SCAN+rVV10, 76 bound states moved by 0.06 eV on average (5% of the binding), and three were lower by 0.2 to 0.9 eV. 126 reactions' tops moved by 0.15 eV (13% of their mean distance from the gas's level): 12 were lower by 0.2 to 1.3 eV, and 14 higher by 0.2 to 1.0. So the fastest rate at 250 °C moved over a hundredfold on 17 of 75 faces. Both searches share their potentials and their rules for sites, and can miss the same path. These are calculated steps on ideal slabs, and no forecast of whether or where a film grows, even where the methods agree. A rule that we built on such steps called 22 of 50 published cases of selective deposition rightly (44%), where always saying “no selectivity” gets 25."], "members": [{"member": "amorphous SiO₂ with 4.1 OH per nm²", "r²SCAN+rVV10": -1.08, "rev-vdW-DF2": -0.89, "optB88-vdW": -1.2, "HSE06-D3(BJ)": -1.07, "ωB97M-V": -1.15}, {"member": "bare Mo(110)", "r²SCAN+rVV10": -2.55, "rev-vdW-DF2": -2.25, "optB88-vdW": -2.31}, {"member": "bare Ru(0001)", "r²SCAN+rVV10": -2.51, "rev-vdW-DF2": -2.03, "optB88-vdW": -2.11}]}, {"quantity": "the energy of the fastest reaction's top on the layer with one molecule missing, from the reactants, in eV", "methods_and_checks": ["Plane-wave PAW DFT on slabs in the DFT code. Learned potentials proposed the structures, r²SCAN+rVV10 converged them, and any other method is a single point on those. Energies have no zero-point terms. Each member has the fastest of its searched reactions, by transition-state theory at 250 °C and 10 Pa, so the sort can change along the series. A product can fall back until its by-product leaves, or until a further step uses it up, which is assumed to take a second. An H atom that splits off an arriving molecule on a metal is assumed not to return. The layer is one packing in a small periodic cell, on an ideal slab, and a missing molecule repeats in every cell. A real layer has a range of gaps, and boundaries and dirt, and can spread aside to make room. A co-reactant can also change it, as by hydrolysing a silane's remaining ligands. So these numbers don't say whether a real film grows. No barrier in a layer has been checked against a measurement. Forty cases on layers were searched again, from another seed and with twice the effort. In r²SCAN+rVV10, 76 bound states moved by 0.06 eV on average (5% of the binding), and three were lower by 0.2 to 0.9 eV. 126 reactions' tops moved by 0.15 eV (13% of their mean distance from the gas's level): 12 were lower by 0.2 to 1.3 eV, and 14 higher by 0.2 to 1.0. So the fastest rate at 250 °C moved over a hundredfold on 17 of 75 faces. Both searches share their potentials and their rules for sites, and can miss the same path. These are calculated steps on ideal slabs, and no forecast of whether or where a film grows, even where the methods agree. A rule that we built on such steps called 22 of 50 published cases of selective deposition rightly (44%), where always saying “no selectivity” gets 25."], "members": [{"member": "amorphous SiO₂ with 4.1 OH per nm²", "note": "O–H* + AlEt₃ → O–AlEt₂* + C₂H₆.", "rev-vdW-DF2": -0.24, "optB88-vdW": -0.53, "HSE06-D3(BJ)": -0.38, "ωB97M-V": -0.41}, {"member": "bare Mo(110)", "note": "AlEt₃ → its products* (Al–C parted). It's taken to have no barrier, which DFT didn't test."}, {"member": "bare Ru(0001)", "note": "AlEt₃ → AlEt₂* + Et*, where the product has changes beyond this equation (1 more C₂H₅ parted from the Al). Somewhere on its path other bonds changed too, or an inhibitor was pushed up.", "rev-vdW-DF2": -1.95, "optB88-vdW": -2.07}]}]}